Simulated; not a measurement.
{"series": "Pairs of an interstitial H with a defect on a site of La in hexagonal La2O3, at the charge +2", "what_changes": "the partner", "about": "These values are gathered from the members' own records, and the series may have further members that aren't given here. A pair of members is compared in the methods that have both. The methods disagree on it if two put it in opposite orders, each by more than any stated margin, and it's otherwise too close to tell if one is within that margin. Signs are counted likewise. A percentage is null where the mean size is within the margin. Agreement between methods doesn't show that they're right.", "quantities": [{"quantity": "the relaxation volume with the Fermi level tied to the conduction band's edge, in Å³", "methods_and_checks": ["Plane-wave PAW DFT, from supercells' stresses, with each method on its own lattice. Against measurements, and as a share of their mean size, HSE06 missed the volumes of 12 dopants in Si, Ge, GaAs and diamond by 20% on average, the pressure shifts of 16 levels in Si, Ge, GaAs and InP by 19%, and the traceless dipoles of 6 defects in Si and diamond by 26%, with every clear sign right. Most of those levels' shifts are largely the band's own. No other host was checked, and so no oxide or nitride."], "members": [{"member": "Ge on a site of La", "HSE06": 6.7, "DD-r²SCAN": 4.8, "r²SCAN": 5.1}, {"member": "Hf on a site of La", "HSE06": 5.2, "DD-r²SCAN": 3.5, "r²SCAN": 3.7}, {"member": "Si on a site of La", "HSE06": 4.1, "DD-r²SCAN": 2.3, "r²SCAN": 2.5}, {"member": "Zr on a site of La", "HSE06": 5.1, "DD-r²SCAN": 3.4, "r²SCAN": 3.7}], "agreement": {"margin": 0.7, "all methods": {"on_each_member's_sign": {"agree": 4, "disagree": 0}, "on_each_pair's_order": {"agree": 5, "disagree": 0, "too_close_to_tell": 1}}, "DD-r²SCAN against HSE06": {"on_each_member's_sign": {"agree": 4, "disagree": 0}, "on_each_pair's_order": {"agree": 5, "disagree": 0, "too_close_to_tell": 1}, "mean_difference": -1.77, "mean_absolute_difference_as_percent_of_the_mean_size": 33.6, "mean_absolute_difference_in_changes_between_members_as_percent_of_their_mean_size": 8.9}, "r²SCAN against HSE06": {"on_each_member's_sign": {"agree": 4, "disagree": 0}, "on_each_pair's_order": {"agree": 5, "disagree": 0, "too_close_to_tell": 1}, "mean_difference": -1.52, "mean_absolute_difference_as_percent_of_the_mean_size": 28.9, "mean_absolute_difference_in_changes_between_members_as_percent_of_their_mean_size": 8.9}}}]}